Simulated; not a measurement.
{"formula": "Fr2AgF8", "space_group": "I4/mmm", "property": "Bader charges", "method": {"name": "r²SCAN, with Bader's analysis of the density", "program": "our DFT code", "known_error": "In our tests on over 100 crystals, our DFT code's and VASP's mean charges of an element differed by 0.01 e in the median, and by about 0.3 e at most, in perchlorates, where our DFT code's match a calculation with all the electrons."}, "notes": ["Sites are numbered by element in the order of the structure's list, and are given only where an element's atoms differ by 0.05 e or more.", "A Bader charge is not an oxidation state: in a salt it's usually smaller, and in an alloy it also counts how the atoms share the space.", "Our own script averages the atoms' charges, and gives any maximum of the density on a bond between two like atoms of a non-metal or metalloid to those atoms.", "The values leave out spin–orbit coupling.", "The remaining notes are on the crystal's structure and ground state.", "Nearly all the compounds of Fr from which the hull is built are copies of like elements' compounds, so a missing competing phase is likelier than usual.", "r²SCAN can choose the wrong magnetic order, or give one to a crystal that really has none."], "caution": "The crystal's structure or ground state is in some doubt; see the notes after the results.", "structure": {"cell": {"a": 6.499, "c": 10.079}, "sites": [["Fr", "4d", 0, 0.5, 0.25], ["Ag", "2a", 0, 0, 0], ["F", "4e", 0, 0, 0.2068], ["F", "4e", 0, 0, 0.4285], ["F", "8h", 0.209, 0.209, 0]], "relaxed_in": "r²SCAN", "starting_structure": "a guess, made by putting other elements into another crystal's structure, with its cell estimated from like compounds, by learned potentials and a fit to DFT's volumes"}, "values": {"mean_charges_e": {"Fr": 0.96, "Ag": 1.77, "F": -0.46}, "charges_of_unlike_sites_e": {"F1": -0.64, "F2": -0.05, "F3": -0.58}, "mean_basin_volumes_Å3": {"Fr": 40.9, "Ag": 10.7, "F": 15.0}}, "ground_state": {"method": "r²SCAN", "program": "our DFT code", "energy_above_hull_meV_per_atom": 0, "magnetic_order": "antiferromagnetic"}, "notes_on_the_results": {"notes": ["The remaining notes are on the crystal's structure and ground state.", "The crystal's relaxation began in space group C2/m with 11 atoms in the primitive cell, and ended within 0.03 Å of the higher symmetry of space group I4/mmm.", "Without a U, the gap in r²SCAN of a compound with moments on an open d shell can be several times too narrow."]}, "run_times": {"this_property": ["Our DFT code, r²SCAN single point with Bader charges (22 atoms, 108 k-points, spin-polarised): 85 s on 16 vCPUs (Intel Xeon)."]}}